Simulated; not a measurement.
{"material": "R-3m Bi(01-12) on I4₁/amd ZrSiO₄(110)", "family": "metals on semiconductors and insulators", "design": {"substrate": "ZrSiO4", "film": "Bi", "fit": 1}, "method": "One abrupt interface between two stoichiometric slabs in vacuum, at 0 K, with the film strained to the substrate. Indices are on the axes of each space group's standard setting. Each crystal was relaxed beforehand in r²SCAN+rVV10 in VASP. The learned potential PET-MAD ranked its faces and endings, and with D3 chose the arrangement, and but for magnetic metals and some other magnets set the film's thinning and inner displacements and each slab's far face, which DFT holds as they are. r²SCAN+rVV10 in our DFT code (PAW, 480 eV, dipole correction) relaxed up to 6 Å on each side of the interface, and the same atoms of each slab alone, for up to three pairs of endings. The values are those of the pair with the highest work of separation less the cost of its two cuts, which is the potential's less what the bare slabs gain in DFT. Band edges are those of the unstrained bulk crystals in HSE06, plus any spin–orbit shift from r²SCAN in VASP, lined up by the atoms' potentials in each slab's middle, and followed to the interface along any field there.", "check_against_measurements": {"summary": "The barriers were compared with published measurements on 249 pairs, whatever face was measured and with a pair's two barriers related by its measured gap, and were 0.45 eV off for electrons and 0.53 for holes (root mean square), with the largest misses on wide gaps. Their differences between two substrates under one metal beat predicting none, though for electrons only narrowly without the gaps of over 5 eV, but those between two metals on one substrate didn't: they were 0.44 eV off against 0.38, though 70% of those measured at 0.2 eV or more had the right sign. The works were compared with those of 62 pairs, mostly from liquid drops on ceramics or glass and then raised by 28% (the median by which the solid metals' calculated surface energies exceed their liquids' measured surface tensions), and were 0.76 J/m² too high on average, most of all on nitrides, SiC and diamond, and their differences were worse than predicting none (1.04 against 0.54 J/m²). The dipole is unchecked. Where two metals' barriers were calculated to differ by 0.65 eV or more, the measured difference was typically a third of that, so a ranking of metals is the calculation's, and may not hold in real contacts. The 25 electron barriers that were calculated at 0.6 eV or less, with 1.5 eV or more for holes, were 0.5 eV too low on average. About a fifth of the library was added after this comparison: most of its magnets, ordered alloys and semimetals, every crystal of over 24 atoms, and those with Pr, Nd or a noble gas. Eleven electron barriers with those metals, seven of them Cr's, were then 0.77 eV off, or 0.43 without Cr on BN, which was 2.2 eV too low. Three more were stopped unfinished.", "properties": {"electron barrier": {"bar": "missed, with an error in a change of substrate of 0.63 eV, against a bar of 0.40 and 1.31 for predicting no change", "least_change_taken_as_resolved": "0.65 eV"}, "hole barrier": {"bar": "missed, with an error in a change of substrate of 0.80 eV, against a bar of 0.40 and 1.71 for predicting no change", "least_change_taken_as_resolved": "0.8 eV"}}, "failed": {"a barrier's change between two metals on one substrate": "an error of 0.44 eV, against a bar of 0.40 and 0.38 for predicting no change", "work of separation": "an error in a change of 1.04 J/m², against a bar of 0.45 and 0.54 for predicting no change"}}, "known_limit": "Against measurements of liquid metals on crystals with a gap, this method's works of separation did worse than predicting no change. They are those of ideal, clean faces, and can be many times the measured ones, above all on diamond, SiC and nitrides.", "warnings": ["So thin a slab of Bi(01-12) tends to pair its four planes into two bilayers, and then lacks the bulk's interior.", "Nothing tests how far the two crystals would react in time, or whether this interface could be grown. Other faces, endings or oxygen contents can give very different values."], "caution": "Some of these results are doubtful; see the notes after them.", "substrate": {"formula": "ZrSiO4", "space_group": "I4_1/amd", "lattice_lengths_A": [6.605, 6.605, 5.99], "face": "(110)", "cells_in_the_ending": 1, "outer_planes_before_relaxing": "O₂, ZrSi at 0.9 Å, O₂ at 1.7 Å, O₂ at 2.3 Å", "on_the_relaxed_bare_face": "each element's outermost atom lies at a depth of 0.0 Å for O, 0.8 Å for Si and 1.0 Å for Zr", "hse06_gap_eV": 6.49, "r2scan_rvv10_gap_without_spin_orbit_coupling_eV": 5.27, "spin_orbit_coupling_included": true, "bare_ionisation_energy_eV": 9.27, "bare_electron_affinity_eV": 2.78}, "film": {"formula": "Bi", "space_group": "R-3m", "lattice_lengths_A": [4.524, 4.524, 12.052], "face": "(01-12)", "cells_in_the_ending": 1, "outer_planes_before_relaxing": "Bi₂, Bi₂ at 3.4 Å", "note": "The lattice lengths are the unstrained crystal's, and the bare levels the strained film's.", "bare_work_function_eV": 3.95}, "fit": "4 cells of Bi(01-12) on 3 of ZrSiO₄(110), with [01-1-1] along [1-10], in 83.9 Å² and 176 atoms; the film is strained by −0.7% and −2.5% in the plane and +1.0% along its normal", "values": {"electron_barrier_eV": 1.35, "hole_barrier_eV": 5.14, "work_of_separation_J_per_m2": 0.33, "shortest_distance_across_A": 3.02, "interface_dipole_eV": -0.18}, "standard_errors": {}, "definitions": {"electron_barrier_eV": "The substrate's conduction edge less the Fermi level.", "hole_barrier_eV": "The Fermi level less the substrate's valence edge.", "work_of_separation_J_per_m2": "The energy to part the interface into two relaxed slabs, with the film still strained.", "shortest_distance_across_A": "The shortest distance between an atom of the substrate and one of the film.", "interface_dipole_eV": "How far joining raises the film's levels against the substrate's, from where a common vacuum level puts them."}, "search": ["the learned potential PET-MAD, with D3's dispersion, relaxed 32 placings, and has a work of separation of 0.45 J/m² for this one", "ZrSiO₄ ends, before relaxing and in one cell of its face, in O₂, ZrSi at 0.9 Å, O₂ at 1.7 Å, O₂ at 2.3 Å", "Bi ends, before relaxing and in one cell of its face, in Bi₂, Bi₂ at 3.4 Å"], "other_endings": [], "bonding": "shortest distance across 3.02 Å (Bi–O, the film's atom first); contacts within 1.17 times their covalent radii and 0.7 Å of both atoms' shortest: none", "structure": {"cell_A": [[-7.864, 5.042, 0.0], [-0.918, -10.084, 0.0], [0.0, 0.0, 44.8]], "symbols": "O O Zr Si O O O O Zr Si O O O O Zr Si O O O O Zr Si O O O O Zr Si O O O O Zr Si O O O O Zr Si O O O O Zr Si O O O O Zr Si O O O O Zr Si O O O O Zr Si O O O O Zr Si O O O O Zr Si O O O O Zr Si O O O O Zr Si O O O O Zr Si O O O O Zr Si O O O O Zr Si O O O O Zr Si O O O O Zr Si O O O O Zr Si O O O O Zr Si O O O O Zr Si O O O O Zr Si O O Bi Bi Bi Bi Bi Bi Bi Bi Bi Bi Bi Bi Bi Bi Bi Bi Bi Bi Bi Bi Bi Bi Bi Bi Bi Bi Bi Bi Bi Bi Bi Bi", "substrate_atoms": 144, "positions_from_the_learned_potential_A": [[-6.9, 1.09, 7.03], [-4.18, -1.1, 7.02], [-2.78, -0.0, 8.06], [-4.39, -2.52, 7.82], [-8.06, 2.24, 8.76], [-3.05, -2.23, 8.78], [-1.91, -4.62, 9.46], [-1.33, -0.41, 9.47], [-1.62, -2.52, 10.29], [-5.55, 0.0, 10.32], [-3.37, -3.68, 11.18], [-7.72, 3.68, 11.17], [-2.63, -1.37, 11.77], [-0.6, -3.68, 11.77], [-4.39, -2.52, 12.64], [-2.77, -0.0, 12.64], [-4.08, -0.44, 13.5], [-7.02, 0.44, 13.5], [-0.31, -2.08, 14.11], [-2.92, -2.96, 14.11], [-5.55, -0.0, 14.97], [-1.62, -2.52, 14.97], [-1.76, -1.15, 15.84], [-1.47, -3.89, 15.84], [-6.56, 1.15, 16.45], [-4.54, -1.15, 16.45], [-0.46, -5.04, 17.31], [-4.39, -2.52, 17.31], [-8.01, 2.08, 18.17], [-3.09, -2.08, 18.17], [-1.93, -4.6, 18.78], [-1.3, -0.44, 18.78], [-1.62, -2.52, 19.65], [-5.55, -0.0, 19.65], [-3.37, -3.69, 20.54], [-7.73, 3.69, 20.54], [-2.64, -1.37, 21.14], [-0.6, -3.68, 21.14], [-4.39, -2.52, 21.98], [-2.78, 0.0, 21.98], [-4.1, -0.42, 22.85], [-7.01, 0.42, 22.85], [-0.27, -2.21, 23.53], [-2.96, -2.84, 23.53], [-3.24, -5.05, 24.22], [-1.62, -2.52, 24.46], [-1.45, -1.1, 25.27], [-1.78, -3.94, 25.29], [-2.27, -8.99, 7.03], [-6.5, 3.94, 7.02], [-6.01, -5.04, 8.06], [-6.71, 2.52, 7.82], [-3.43, -7.85, 8.76], [-5.36, 2.82, 8.78], [-4.23, 0.42, 9.46], [-4.56, -5.46, 9.47], [-4.85, -7.56, 10.29], [-0.0, 0.0, 10.32], [-5.68, 1.36, 11.18], [-3.09, -6.41, 11.17], [-5.87, -6.41, 11.77], [-2.91, 1.36, 11.77], [-6.71, 2.52, 12.64], [-6.01, -5.04, 12.64], [-7.31, -5.48, 13.5], [-1.47, 0.44, 13.5], [-3.55, -7.12, 14.11], [-5.24, 2.08, 14.11], [-7.86, 5.04, 14.97], [-3.93, 2.52, 14.97], [-5.0, -6.2, 15.84], [-3.79, 1.15, 15.84], [-1.93, -8.93, 16.45], [-6.85, 3.89, 16.45], [-2.77, -0.0, 17.31], [-6.71, 2.52, 17.31], [-3.38, -8.0, 18.17], [-5.4, 2.96, 18.17], [-4.24, 0.44, 18.78], [-4.54, -5.48, 18.78], [-3.93, 2.52, 19.65], [-7.86, 5.04, 19.65], [-5.69, 1.36, 20.54], [-3.1, -6.4, 20.54], [-5.87, -6.41, 21.14], [-2.91, 1.37, 21.14], [-6.71, 2.52, 21.98], [-6.01, -5.04, 21.98], [-7.32, -5.46, 22.84], [-1.46, 0.42, 22.85], [-3.5, -7.24, 23.52], [-5.28, 2.2, 23.54], [-5.55, 0.0, 24.23], [-3.93, 2.51, 24.45], [-4.69, -6.16, 25.28], [-4.07, 1.09, 25.26], [-4.59, -3.95, 7.03], [-1.87, -6.15, 7.02], [-0.46, -5.04, 8.06], [-2.08, -7.56, 7.82], [-5.74, -2.81, 8.76], [-0.73, -7.27, 8.78], [-7.46, -4.62, 9.46], [-6.88, -0.41, 9.47], [-7.17, -2.52, 10.29], [-3.23, -5.04, 10.32], [-1.05, -8.72, 11.18], [-5.41, -1.36, 11.17], [-8.18, -1.37, 11.77], [-6.15, -3.68, 11.77], [-2.08, -7.56, 12.64], [-8.32, -0.0, 12.64], [-1.76, -5.48, 13.5], [-4.7, -4.6, 13.5], [-5.86, -2.08, 14.11], [-8.47, -2.96, 14.11], [-3.23, -5.04, 14.97], [-7.16, -2.52, 14.97], [-7.31, -1.15, 15.84], [-7.02, -3.89, 15.84], [-4.24, -3.89, 16.45], [-2.22, -6.2, 16.45], [-6.01, -5.04, 17.31], [-2.08, -7.56, 17.31], [-5.7, -2.96, 18.17], [-0.77, -7.12, 18.17], [-7.48, -4.6, 18.78], [-6.85, -0.44, 18.78], [-7.16, -2.52, 19.65], [-3.23, -5.04, 19.65], [-1.05, -8.73, 20.54], [-5.41, -1.36, 20.54], [-8.19, -1.37, 21.14], [-6.14, -3.67, 21.14], [-2.07, -7.56, 21.98], [-0.46, -5.04, 21.98], [-1.77, -5.46, 22.85], [-4.7, -4.62, 22.86], [-5.82, -2.2, 23.54], [-8.51, -2.84, 23.53], [-8.78, -5.04, 24.21], [-7.17, -2.52, 24.46], [-7.03, -1.1, 25.27], [-7.32, -3.94, 25.27], [-4.25, -7.54, 37.78], [-0.8, -7.08, 37.58], [-0.98, -6.96, 34.53], [-3.93, -7.74, 34.66], [-1.7, -3.85, 31.25], [-0.76, -7.17, 31.0], [-0.99, -6.98, 27.96], [-3.91, -7.8, 28.2], [-8.18, -5.01, 37.78], [-4.74, -4.56, 37.58], [-4.91, -4.44, 34.53], [-7.86, -5.22, 34.66], [-5.69, -1.32, 31.2], [-4.65, -4.6, 31.04], [-4.89, -4.48, 27.99], [-7.82, -5.25, 28.14], [-1.83, -3.75, 37.78], [-6.24, 1.75, 37.58], [-6.42, 1.86, 34.53], [-1.51, -3.96, 34.66], [-8.08, -5.13, 31.19], [-6.19, 1.68, 30.91], [-6.42, 1.84, 27.84], [-1.47, -3.98, 28.19], [-5.76, -1.23, 37.78], [-2.31, -0.78, 37.58], [-2.49, -0.66, 34.53], [-5.44, -1.44, 34.66], [-4.17, -7.61, 31.23], [-2.25, -0.86, 31.12], [-2.48, -0.71, 28.08], [-5.42, -1.49, 28.17]], "relaxed_positions_A": [[-6.9, 1.09, 7.03], [-4.18, -1.1, 7.02], [-2.78, -0.0, 8.06], [-4.39, -2.52, 7.82], [-8.06, 2.24, 8.76], [-3.05, -2.23, 8.78], [-1.91, -4.62, 9.46], [-1.33, -0.41, 9.47], [-1.62, -2.52, 10.29], [-5.55, 0.0, 10.32], [-3.37, -3.68, 11.18], [-7.72, 3.68, 11.17], [-2.63, -1.37, 11.77], [-0.6, -3.68, 11.77], [-4.39, -2.52, 12.64], [-2.77, 0.0, 12.64], [-4.08, -0.44, 13.5], [-7.02, 0.44, 13.5], [-0.31, -2.08, 14.11], [-2.92, -2.96, 14.11], [-5.55, 0.0, 14.97], [-1.62, -2.52, 14.97], [-1.76, -1.15, 15.84], [-1.47, -3.89, 15.84], [-6.56, 1.15, 16.45], [-4.54, -1.15, 16.45], [-0.46, -5.04, 17.31], [-4.39, -2.52, 17.31], [-8.01, 2.08, 18.17], [-3.09, -2.08, 18.17], [-1.93, -4.6, 18.78], [-1.3, -0.44, 18.78], [-1.62, -2.52, 19.65], [-5.55, 0.0, 19.65], [-3.38, -3.68, 20.51], [-7.72, 3.68, 20.51], [-2.63, -1.36, 21.11], [-0.6, -3.68, 21.11], [-4.39, -2.52, 21.99], [-2.77, 0.0, 21.97], [-4.1, -0.43, 22.82], [-7.0, 0.42, 22.82], [-0.27, -2.21, 23.5], [-2.96, -2.84, 23.5], [-3.24, -5.05, 24.24], [-1.61, -2.52, 24.43], [-1.46, -1.09, 25.22], [-1.77, -3.94, 25.24], [-2.27, -8.99, 7.03], [-6.5, 3.94, 7.02], [-6.01, -5.04, 8.06], [-6.71, 2.52, 7.82], [-3.43, -7.85, 8.76], [-5.36, 2.82, 8.78], [-4.23, 0.42, 9.46], [-4.56, -5.46, 9.47], [-4.85, -7.56, 10.29], [-0.0, 0.0, 10.32], [-5.68, 1.36, 11.18], [-3.09, -6.41, 11.17], [-5.87, -6.41, 11.77], [-2.91, 1.36, 11.77], [-6.71, 2.52, 12.64], [-6.01, -5.04, 12.64], [-7.31, -5.48, 13.5], [-1.47, 0.44, 13.5], [-3.55, -7.12, 14.11], [-5.24, 2.08, 14.11], [-7.86, 5.04, 14.97], [-3.93, 2.52, 14.97], [-5.0, -6.2, 15.84], [-3.79, 1.15, 15.84], [-1.93, -8.93, 16.45], [-6.85, 3.89, 16.45], [-2.77, 0.0, 17.31], [-6.71, 2.52, 17.31], [-3.38, -8.0, 18.17], [-5.4, 2.96, 18.17], [-4.24, 0.44, 18.78], [-4.54, -5.48, 18.78], [-3.93, 2.52, 19.65], [-7.86, 5.04, 19.65], [-5.69, 1.37, 20.51], [-3.09, -6.41, 20.51], [-5.86, -6.41, 21.12], [-2.92, 1.36, 21.11], [-6.7, 2.52, 21.99], [-6.0, -5.04, 21.97], [-7.33, -5.47, 22.82], [-1.45, 0.43, 22.82], [-3.5, -7.24, 23.49], [-5.28, 2.19, 23.51], [-5.55, 0.01, 24.25], [-3.92, 2.5, 24.43], [-4.7, -6.16, 25.23], [-4.04, 1.07, 25.21], [-4.59, -3.95, 7.03], [-1.87, -6.15, 7.02], [-0.46, -5.04, 8.06], [-2.08, -7.56, 7.82], [-5.74, -2.81, 8.76], [-0.73, -7.27, 8.78], [-7.46, -4.62, 9.46], [-6.88, -0.41, 9.47], [-7.17, -2.52, 10.29], [-3.23, -5.04, 10.32], [-1.05, -8.72, 11.18], [-5.41, -1.36, 11.17], [-8.18, -1.37, 11.77], [-6.15, -3.68, 11.77], [-2.08, -7.56, 12.64], [-8.32, 0.0, 12.64], [-1.76, -5.48, 13.5], [-4.7, -4.6, 13.5], [-5.86, -2.08, 14.11], [-8.47, -2.96, 14.11], [-3.23, -5.04, 14.97], [-7.16, -2.52, 14.97], [-7.31, -1.15, 15.84], [-7.02, -3.89, 15.84], [-4.24, -3.89, 16.45], [-2.22, -6.2, 16.45], [-6.01, -5.04, 17.31], [-2.08, -7.56, 17.31], [-5.7, -2.96, 18.17], [-0.77, -7.12, 18.17], [-7.48, -4.6, 18.78], [-6.85, -0.44, 18.78], [-7.16, -2.52, 19.65], [-3.23, -5.04, 19.65], [-1.06, -8.72, 20.51], [-5.41, -1.37, 20.51], [-8.18, -1.36, 21.12], [-6.15, -3.68, 21.12], [-2.07, -7.56, 21.99], [-0.46, -5.04, 21.97], [-1.78, -5.47, 22.83], [-4.68, -4.62, 22.83], [-5.81, -2.2, 23.5], [-8.51, -2.84, 23.51], [-8.77, -5.04, 24.23], [-7.16, -2.52, 24.44], [-7.02, -1.09, 25.23], [-7.29, -3.96, 25.21], [-4.28, -7.58, 37.76], [-0.83, -7.13, 37.55], [-1.01, -7.01, 34.5], [-3.96, -7.79, 34.63], [-1.8, -3.82, 31.31], [-0.85, -7.09, 30.98], [-1.12, -6.96, 27.88], [-4.01, -7.73, 28.28], [-8.21, -5.06, 37.76], [-4.76, -4.61, 37.55], [-4.94, -4.49, 34.5], [-7.89, -5.26, 34.63], [-5.79, -1.3, 31.31], [-4.73, -4.54, 31.0], [-4.98, -4.42, 27.92], [-7.89, -5.18, 28.17], [-1.85, -3.8, 37.76], [-6.27, 1.7, 37.55], [-6.44, 1.82, 34.5], [-1.53, -4.0, 34.63], [-8.18, -5.1, 31.23], [-6.26, 1.74, 30.95], [-6.53, 1.86, 27.82], [-1.55, -3.92, 28.26], [-5.78, -1.28, 37.76], [-2.34, -0.82, 37.55], [-2.51, -0.71, 34.5], [-5.46, -1.48, 34.63], [-4.26, -7.59, 31.32], [-2.34, -0.78, 31.06], [-2.59, -0.67, 28.01], [-5.5, -1.4, 28.26]], "largest_force_eV_per_A": 0.045}, "notes_on_the_results": {"warnings": ["Bi has few states at its Fermi level, which its faces, strain or doping can therefore move, and it's calculated without spin–orbit coupling."]}, "run_times": ["structure search with the learned potential PET-MAD and D3 (176 atoms): 488 s on 16 vCPUs (AMD EPYC).", "r²SCAN+rVV10 potentials and edges of a bulk crystal in our DFT code (12 atoms): 5 s on 16 vCPUs (AMD EPYC).", "HSE06 band edges of a bulk crystal in our DFT code (12 atoms): 9 s on 16 vCPUs (AMD EPYC).", "r²SCAN+rVV10 relaxation of a slab in our DFT code, 3 runs (32 to 176 atoms): 65 to 606 s each on 16 vCPUs (Intel Xeon).", "r²SCAN+rVV10 single point of a slab in our DFT code, 2 runs (144 to 176 atoms): 206 to 399 s each on 60 vCPUs (Intel Xeon).", "r²SCAN+rVV10 single point of a slab in our DFT code (32 atoms): 78 s on 16 vCPUs (Intel Xeon)."]}